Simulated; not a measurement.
{"series": "The (110) films of Rh (fcc), with O on the upper face", "what_changes": "the thickness", "about": "These values are gathered from the members' own records, and the series may have further members that aren't given here. A pair of members is compared in the methods that have both. The methods disagree on it if two put it in opposite orders, each by more than any stated margin, and it's otherwise too close to tell if one is within that margin. Signs are counted likewise. A percentage is null where the mean size is within the margin. Agreement between methods doesn't show that they're right.", "quantities": [{"quantity": "the ballistic conductance per area along [1-10], in 1/(fΩ m²)", "methods_and_checks": ["Plane-wave DFT in VASP, for perfect, free-standing cuts through the crystal, relaxed in r²SCAN, and scaled to each other method's lattice. The cover has one atom in each repeat of the bare film, or 9.8 per nm². It's perfectly ordered, so it changes the bands but scatters nothing. Its atoms lie 2.7 Å apart, in rows that are 3.8 Å apart and run at 0° to [1-10] and 90° to [001]. Sizes are nominal. The ballistic conductance counts the open channels at 300 K, and isn't a resistivity. It hasn't been checked against measurements."], "members": [{"member": "0.67 nm, of Rh5O", "note": "It has moments in r²SCAN, unlike the bulk in these runs. r²SCAN tends to overestimate a metal's moments, so they may be too large or spurious. The methods differ by over half on the largest moment, which is part of their spread.", "r²SCAN": 1.2, "PBEsol": 1.51, "RPBE": 1.45}, {"member": "1.21 nm, of Rh9O", "note": "It has moments in r²SCAN, unlike the bulk in these runs. r²SCAN tends to overestimate a metal's moments, so they may be too large or spurious. The methods differ by over half on the largest moment, which is part of their spread. In r²SCAN two starts ended in different states of the spins. ", "r²SCAN": 1.49, "PBEsol": 1.58, "RPBE": 1.51}], "agreement": {"margin": 0.07, "all methods": {"on_each_member's_sign": {"agree": 2, "disagree": 0}, "on_each_pair's_order": {"agree": 0, "disagree": 0, "too_close_to_tell": 1}}, "PBEsol against r²SCAN": {"on_each_member's_sign": {"agree": 2, "disagree": 0}, "on_each_pair's_order": {"agree": 0, "disagree": 0, "too_close_to_tell": 1}, "mean_difference": 0.2, "mean_absolute_difference_as_percent_of_the_mean_size": 14.9, "mean_absolute_difference_in_changes_between_members_as_percent_of_their_mean_size": 75.9}, "RPBE against r²SCAN": {"on_each_member's_sign": {"agree": 2, "disagree": 0}, "on_each_pair's_order": {"agree": 0, "disagree": 0, "too_close_to_tell": 1}, "mean_difference": 0.135, "mean_absolute_difference_as_percent_of_the_mean_size": 10.0, "mean_absolute_difference_in_changes_between_members_as_percent_of_their_mean_size": 79.3}}}, {"quantity": "the ballistic conductance per area along [001], in 1/(fΩ m²)", "methods_and_checks": ["Plane-wave DFT in VASP, for perfect, free-standing cuts through the crystal, relaxed in r²SCAN, and scaled to each other method's lattice. The cover has one atom in each repeat of the bare film, or 9.8 per nm². It's perfectly ordered, so it changes the bands but scatters nothing. Its atoms lie 2.7 Å apart, in rows that are 3.8 Å apart and run at 0° to [1-10] and 90° to [001]. Sizes are nominal. The ballistic conductance counts the open channels at 300 K, and isn't a resistivity. It hasn't been checked against measurements."], "members": [{"member": "0.67 nm, of Rh5O", "note": "It has moments in r²SCAN, unlike the bulk in these runs. r²SCAN tends to overestimate a metal's moments, so they may be too large or spurious. The methods differ by over half on the largest moment, which is part of their spread.", "r²SCAN": 0.771, "PBEsol": 1.04, "RPBE": 0.991}, {"member": "1.21 nm, of Rh9O", "note": "It has moments in r²SCAN, unlike the bulk in these runs. r²SCAN tends to overestimate a metal's moments, so they may be too large or spurious. The methods differ by over half on the largest moment, which is part of their spread. In r²SCAN two starts ended in different states of the spins. ", "r²SCAN": 1.16, "PBEsol": 1.24, "RPBE": 1.19}], "agreement": {"margin": 0.07, "all methods": {"on_each_member's_sign": {"agree": 2, "disagree": 0}, "on_each_pair's_order": {"agree": 1, "disagree": 0}}, "PBEsol against r²SCAN": {"on_each_member's_sign": {"agree": 2, "disagree": 0}, "on_each_pair's_order": {"agree": 1, "disagree": 0}, "mean_difference": 0.175, "mean_absolute_difference_as_percent_of_the_mean_size": 18.1, "mean_absolute_difference_in_changes_between_members_as_percent_of_their_mean_size": 48.6}, "RPBE against r²SCAN": {"on_each_member's_sign": {"agree": 2, "disagree": 0}, "on_each_pair's_order": {"agree": 1, "disagree": 0}, "mean_difference": 0.125, "mean_absolute_difference_as_percent_of_the_mean_size": 12.9, "mean_absolute_difference_in_changes_between_members_as_percent_of_their_mean_size": 48.8}}}, {"quantity": "the adsorption energy over half a molecule, in eV", "methods_and_checks": ["Plane-wave DFT in VASP, for perfect, free-standing cuts through the crystal, relaxed in r²SCAN, and scaled to each other method's lattice. The cover has one atom in each repeat of the bare film, or 9.8 per nm². It's perfectly ordered, so it changes the bands but scatters nothing. Its atoms lie 2.7 Å apart, in rows that are 3.8 Å apart and run at 0° to [1-10] and 90° to [001]. Sizes are nominal. The ballistic conductance counts the open channels at 300 K, and isn't a resistivity. It hasn't been checked against measurements."], "members": [{"member": "0.67 nm, of Rh5O", "note": "It has moments in r²SCAN, unlike the bulk in these runs. r²SCAN tends to overestimate a metal's moments, so they may be too large or spurious. The methods differ by over half on the largest moment, which is part of their spread.", "r²SCAN": -1.61, "PBEsol": -1.73, "RPBE": -1.22}, {"member": "1.21 nm, of Rh9O", "note": "It has moments in r²SCAN, unlike the bulk in these runs. r²SCAN tends to overestimate a metal's moments, so they may be too large or spurious. The methods differ by over half on the largest moment, which is part of their spread. In r²SCAN two starts ended in different states of the spins. ", "r²SCAN": -1.65, "PBEsol": -1.84, "RPBE": -1.38}], "agreement": {"margin": 0.03, "all methods": {"on_each_member's_sign": {"agree": 2, "disagree": 0}, "on_each_pair's_order": {"agree": 1, "disagree": 0}}, "PBEsol against r²SCAN": {"on_each_member's_sign": {"agree": 2, "disagree": 0}, "on_each_pair's_order": {"agree": 1, "disagree": 0}, "mean_difference": -0.155, "mean_absolute_difference_as_percent_of_the_mean_size": 9.5, "mean_absolute_difference_in_changes_between_members_as_percent_of_their_mean_size": 175.0}, "RPBE against r²SCAN": {"on_each_member's_sign": {"agree": 2, "disagree": 0}, "on_each_pair's_order": {"agree": 1, "disagree": 0}, "mean_difference": 0.33, "mean_absolute_difference_as_percent_of_the_mean_size": 20.2, "mean_absolute_difference_in_changes_between_members_as_percent_of_their_mean_size": 300.0}}}]}